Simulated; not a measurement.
{"series": "Adsorption of ethyl compounds, EtX, on Si(100)-(2×1), with one OH and one H on each dimer, and every OH on the same side of the row", "what_changes": "the head group X", "about": "These values are gathered from the members' own records, and the series may have further members that aren't given here. A pair of members is compared in the methods that have both. The methods disagree on it if two put it in opposite orders, each by more than any stated margin, and it's otherwise too close to tell if one is within that margin. Signs are counted likewise. A percentage is null where the mean size is within the margin. Agreement between methods doesn't show that they're right.", "quantities": [{"quantity": "adsorption energy, in eV", "methods_and_checks": ["Plane-wave PAW DFT, with one adsorbate in a periodic slab's cell. A learned potential proposed the poses, r²SCAN+rVV10 relaxed the best, and the other functionals took its lowest structure, which they relaxed again on metals and left as it was elsewhere, so another form may be lower in them. Each value is for the lowest structure found in which the adsorbate stays whole, counted from the clean slab and the free adsorbate, and is negative for binding. A member that reacted in every start, or in effect in its lowest structure, is missing. Reactions weren't searched for and no barrier was calculated, so a member with no remark on a lower product may be only metastable too. Members can also differ in their cell, as each one's coverage shows, and unlike surfaces in their slab's thickness and in how fully they're ended."], "members": [{"member": "C2H6", "note": "0.8 per nm²; no bond to the surface; counted from a metastable form of the clean slab; its class is unchecked against measurements", "r²SCAN+rVV10": -0.2, "rev-vdW-DF2": -0.19, "RPBE-D3": -0.2, "HSE06-D3": -0.22, "ωB97M-V": -0.22}, {"member": "EtNH2", "note": "0.8 per nm²; hydrogen-bonded; counted from a metastable form of the clean slab; its class is unchecked against measurements", "r²SCAN+rVV10": -0.85, "rev-vdW-DF2": -0.83, "RPBE-D3": -0.8, "HSE06-D3": -0.85, "ωB97M-V": -0.77}, {"member": "EtOH", "note": "0.8 per nm²; hydrogen-bonded; counted from a metastable form of the clean slab; its class is unchecked against measurements", "r²SCAN+rVV10": -0.81, "rev-vdW-DF2": -0.79, "RPBE-D3": -0.7, "HSE06-D3": -0.8, "ωB97M-V": -0.77}, {"member": "EtSH", "note": "0.8 per nm²; hydrogen-bonded; counted from a metastable form of the clean slab; its class is unchecked against measurements", "r²SCAN+rVV10": -0.56, "rev-vdW-DF2": -0.55, "RPBE-D3": -0.52, "HSE06-D3": -0.59, "ωB97M-V": -0.53}, {"member": "EtCOOH", "note": "0.8 per nm²; hydrogen-bonded; counted from a metastable form of the clean slab; the search also met a lower product of a reaction, at -0.95 eV in r²SCAN+rVV10; its class is unchecked against measurements", "r²SCAN+rVV10": -0.79, "rev-vdW-DF2": -0.76, "RPBE-D3": -0.63, "HSE06-D3": -0.79, "ωB97M-V": -0.78}, {"member": "EtI", "note": "0.8 per nm²; hydrogen-bonded; counted from a metastable form of the clean slab; its class is unchecked against measurements", "r²SCAN+rVV10": -0.44, "rev-vdW-DF2": -0.43, "RPBE-D3": -0.4, "HSE06-D3": -0.53, "ωB97M-V": -0.47}], "agreement": {"margin": 0.05, "all methods": {"on_each_member's_sign": {"agree": 6, "disagree": 0}, "on_each_pair's_order": {"agree": 12, "disagree": 0, "too_close_to_tell": 3}}, "rev-vdW-DF2 against r²SCAN+rVV10": {"on_each_member's_sign": {"agree": 6, "disagree": 0}, "on_each_pair's_order": {"agree": 13, "disagree": 0, "too_close_to_tell": 2}, "mean_difference": 0.0167, "mean_absolute_difference_as_percent_of_the_mean_size": 2.7, "mean_absolute_difference_in_changes_between_members_as_percent_of_their_mean_size": 3.1}, "RPBE-D3 against r²SCAN+rVV10": {"on_each_member's_sign": {"agree": 6, "disagree": 0}, "on_each_pair's_order": {"agree": 13, "disagree": 0, "too_close_to_tell": 2}, "mean_difference": 0.0667, "mean_absolute_difference_as_percent_of_the_mean_size": 11.0, "mean_absolute_difference_in_changes_between_members_as_percent_of_their_mean_size": 22.2}, "HSE06-D3 against r²SCAN+rVV10": {"on_each_member's_sign": {"agree": 6, "disagree": 0}, "on_each_pair's_order": {"agree": 13, "disagree": 0, "too_close_to_tell": 2}, "mean_difference": -0.0217, "mean_absolute_difference_as_percent_of_the_mean_size": 4.1, "mean_absolute_difference_in_changes_between_members_as_percent_of_their_mean_size": 13.3}, "ωB97M-V against r²SCAN+rVV10": {"on_each_member's_sign": {"agree": 6, "disagree": 0}, "on_each_pair's_order": {"agree": 12, "disagree": 0, "too_close_to_tell": 3}, "mean_difference": 0.0183, "mean_absolute_difference_as_percent_of_the_mean_size": 5.8, "mean_absolute_difference_in_changes_between_members_as_percent_of_their_mean_size": 16.3}}}]}